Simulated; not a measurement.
{"formula": "TaSe2I2", "space_group": "C2/m", "property": "Bader charges", "method": {"name": "r²SCAN+rVV10, with Bader's analysis of the density", "program": "our DFT code", "known_error": "In our tests on over 100 crystals, our DFT code's and VASP's mean charges of an element differed by 0.01 e in the median, and by about 0.3 e at most, in perchlorates, where our DFT code's match a calculation with all the electrons."}, "notes": ["A Bader charge is not an oxidation state: in a salt it's usually smaller, and in an alloy it also counts how the atoms share the space.", "Our own script averages the atoms' charges, and gives any maximum of the density on a bond between two like atoms of a non-metal or metalloid to those atoms.", "The values leave out spin–orbit coupling."], "caution": "The crystal's structure or ground state is in some doubt; see the notes after the results.", "values": {"mean_charges_e": {"Ta": 1.6, "Se": -0.34, "I": -0.46}, "mean_basin_volumes_Å3": {"Ta": 14.0, "Se": 28.3, "I": 39.5}}, "structure": {"cell": {"a": 7.151, "b": 12.007, "c": 7.459, "beta": 110.01}, "sites": [["Ta", "4g", 0, 0.1204, 0], ["Se", "4i", 0.1273, 0, 0.3138], ["Se", "4i", 0.3232, 0, 0.1249], ["I", "8j", 0.2342, 0.2044, 0.7652]], "relaxed_in": "r²SCAN+rVV10", "starting_structure": "a guess, made by putting other elements into another crystal's structure, and relaxing or resizing it with learned potentials"}, "ground_state": {"method": "r²SCAN+rVV10", "program": "our DFT code", "energy_above_hull_meV_per_atom": 33, "magnetic_order": "none"}, "notes_on_the_results": {"notes": ["The remaining notes are on the crystal's structure and ground state.", "At its size, the gap in r²SCAN+rVV10 is typically 20 to 40% too narrow, by our tests, and can be under half the real one."]}, "run_times": {"this_property": ["Our DFT code, r²SCAN+rVV10 single point with Bader charges (10 atoms, 135 k-points): 16 s on 16 vCPUs (Intel Xeon)."]}}